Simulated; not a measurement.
{"material": "amorphous Ge₃₄Sb₁₉As₇Se₄₀", "family": "chalcogenide glasses", "design": {"Ge": 34, "As": 7, "Sb": 19, "Si": 0, "Ga": 0, "chalcogens": {"Se": 100}}, "nominal_atomic_percent": {"Ge": 34, "Sb": 19, "As": 7, "Se": 40.0}, "method": "One small cell of this glass, which a learned potential quenched from the melt. r²SCAN-D3 in the DFT code relaxed the atoms without spin, in a cell whose volume the potential had set, and HSE06 was run on the result. A gap lies between a cell's highest filled and lowest empty levels at Γ. The gap without tail states leaves about four orbitals per hundred atoms out of each band. The formation energy is from the elements' crystals, with no correction. The quench is many orders of magnitude faster than any real melt's, and the glass has no hydrogen or pores, so a deposited film may be denser or lighter. This composition may crystallise or unmix when it is really melted. In tests r²SCAN-D3 lowered the potential's resting cells by 20 to 75 meV/atom, so the potential's structures are approximate.", "check_against_measurements": "None of these values has been checked against measurements.", "atoms_in_the_cell": {"As": 6, "Ge": 28, "Sb": 16, "Se": 33}, "shows_crystalline_order": false, "formation_energy_ev_per_atom": -0.066, "r2scan_gap_ev": 0.828, "r2scan_gap_without_tail_states_ev": 1.337, "hse06_gap_ev": 1.122, "hse06_gap_without_tail_states_ev": 1.677, "relaxation": {"converged": true, "steps": 15, "energy_change_ev": -3.342, "largest_force_left_ev_per_angstrom": 0.033}, "structure_from_the_learned_potential": {"cubic_cell_side_angstrom": 13.292, "positions_angstrom": {"As": [[8.802, 2.519, 5.758], [6.75, 13.26, 6.273], [1.97, 2.783, 11.807], [5.345, 1.146, 4.561], [4.361, 2.576, 8.409], [9.014, 4.775, 11.382]], "Ge": [[12.074, 0.034, 12.818], [10.916, 6.735, 12.991], [8.253, 6.668, 9.991], [9.859, 0.519, 4.766], [12.639, 2.852, 6.357], [5.107, 5.37, 11.002], [6.776, 8.646, 12.866], [6.834, 3.125, 4.366], [3.15, 4.019, 10.05], [1.913, 5.223, 3.991], [9.439, 1.609, 11.766], [5.455, 0.485, 2.178], [6.482, 2.023, 9.53], [10.09, 4.18, 9.174], [5.602, 11.19, 6.885], [8.062, 7.547, 5.762], [9.375, 10.745, 6.864], [6.821, 3.646, 11.328], [0.194, 0.353, 3.776], [12.383, 8.297, 6.582], [8.601, 2.412, 8.265], [0.737, 8.619, 9.515], [1.19, 9.557, 12.917], [1.772, 5.632, 13.211], [5.27, 6.242, 3.322], [2.115, 10.571, 7.036], [3.864, 2.785, 0.196], [12.978, 12.337, 1.675]], "Sb": [[12.849, 6.448, 3.547], [1.031, 8.928, 3.157], [10.846, 3.176, 2.423], [6.682, 2.101, 0.299], [10.698, 4.332, 5.156], [2.013, 3.348, 6.0], [8.791, 11.822, 10.264], [12.132, 0.208, 6.104], [1.158, 5.205, 8.587], [11.768, 10.012, 2.155], [2.877, 0.341, 8.447], [8.357, 8.952, 1.812], [5.094, 10.801, 12.9], [6.247, 13.002, 11.084], [2.213, 0.145, 11.329], [2.625, 0.595, 5.254]], "Se": [[6.653, 8.472, 3.799], [2.237, 9.907, 10.842], [4.708, 11.771, 9.066], [9.511, 6.654, 1.742], [3.113, 4.551, 1.86], [0.114, 6.594, 10.611], [13.075, 12.81, 10.715], [5.886, 4.976, 5.428], [12.77, 5.541, 1.042], [10.038, 0.718, 9.278], [12.097, 9.682, 8.668], [6.041, 6.537, 9.135], [12.447, 3.336, 8.815], [2.16, 8.091, 7.687], [0.073, 2.547, 2.833], [0.148, 10.304, 5.39], [8.244, 11.964, 4.808], [10.151, 8.952, 5.288], [1.824, 11.414, 0.967], [9.862, 6.385, 8.22], [3.277, 7.09, 4.6], [3.213, 0.855, 1.511], [3.965, 10.519, 5.354], [9.71, 12.471, 12.668], [12.096, 9.348, 12.921], [11.624, 2.369, 12.596], [6.144, 11.554, 1.849], [5.591, 6.586, 13.054], [7.487, 3.794, 2.172], [8.517, 8.714, 11.175], [7.238, 9.474, 7.434], [2.44, 7.935, 0.808], [10.022, 0.672, 2.426]]}}, "structure_relaxed_by_dft": {"cubic_cell_side_angstrom": 13.292, "positions_angstrom": {"As": [[8.752, 2.552, 5.951], [6.945, 12.947, 7.128], [1.867, 2.826, 11.911], [5.599, 0.654, 4.371], [4.35, 2.681, 8.514], [9.032, 4.755, 11.525]], "Ge": [[12.19, 0.019, 12.961], [10.748, 6.998, 12.828], [8.203, 6.588, 10.159], [10.024, 0.581, 5.172], [12.957, 2.842, 6.282], [5.141, 5.324, 11.279], [6.732, 8.849, 12.747], [6.68, 2.869, 4.406], [3.167, 4.043, 10.238], [1.987, 5.253, 3.793], [9.559, 1.362, 11.817], [5.506, 0.508, 1.915], [6.321, 2.03, 9.826], [10.212, 4.269, 9.275], [5.403, 11.048, 6.955], [7.854, 7.408, 5.535], [9.276, 10.225, 6.957], [6.835, 3.57, 11.724], [0.508, 0.518, 3.701], [12.196, 8.272, 6.53], [8.45, 2.598, 8.497], [0.527, 8.549, 9.36], [1.058, 9.661, 12.892], [1.638, 5.854, 13.052], [5.286, 6.146, 3.265], [1.82, 10.712, 6.948], [3.865, 2.984, 0.126], [13.111, 12.324, 1.798]], "Sb": [[12.894, 6.421, 3.429], [1.05, 8.933, 3.16], [10.89, 3.136, 2.559], [7.438, 1.873, 0.507], [10.75, 4.238, 5.339], [2.315, 3.482, 5.738], [8.451, 11.95, 9.322], [12.511, 0.215, 6.075], [1.396, 5.156, 8.547], [11.812, 10.028, 2.282], [2.668, 0.57, 8.57], [8.214, 9.212, 1.738], [5.053, 11.019, 12.314], [6.772, 13.153, 11.348], [2.476, 0.256, 11.443], [2.932, 0.733, 5.151]], "Se": [[6.577, 8.632, 3.689], [2.069, 9.66, 10.773], [4.219, 11.601, 8.949], [9.41, 6.923, 1.598], [3.103, 4.869, 1.642], [13.18, 6.445, 10.278], [0.056, 12.704, 10.987], [5.469, 4.612, 5.383], [12.708, 5.689, 0.928], [9.989, 0.737, 9.038], [11.913, 9.736, 8.639], [5.979, 6.367, 9.339], [0.137, 2.873, 8.705], [2.02, 8.272, 7.532], [0.166, 2.615, 2.611], [13.049, 10.277, 5.263], [8.353, 12.065, 5.352], [9.977, 8.727, 5.121], [1.875, 11.488, 0.889], [9.6, 6.472, 8.28], [3.355, 7.062, 4.576], [3.273, 1.051, 1.396], [3.812, 10.612, 5.272], [10.027, 12.377, 12.534], [11.97, 9.523, 12.937], [11.659, 2.312, 12.702], [5.686, 11.438, 1.541], [5.591, 6.778, 13.161], [7.546, 3.793, 2.398], [8.602, 8.723, 11.225], [6.959, 9.154, 7.382], [2.295, 8.032, 0.773], [10.01, 0.669, 2.794]]}}, "run_times": ["a learned potential's quench at 0.5 K/ps in LAMMPS, 4 melts to a run, 4 runs (400 atoms): 6,627 to 6,942 s each on 4 vCPUs (AMD EPYC).", "a learned potential's quench of 6 small cells in LAMMPS (79 atoms): 236 s on 4 vCPUs (AMD EPYC).", "r²SCAN-D3 relaxation, 6 runs (78 to 83 atoms): 120 to 433 s each on 16 vCPUs (AMD EPYC, Intel Xeon).", "r²SCAN-D3 single point, 6 runs (78 to 83 atoms): 8 to 27 s each on 16 vCPUs (AMD EPYC, Intel Xeon).", "HSE06 single point, 6 runs (78 to 83 atoms): 23 to 103 s each on 16 vCPUs (AMD EPYC, Intel Xeon)."]}